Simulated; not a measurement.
{"material": "Fm-3m Pd(111) on P6₃/mmc GaSe(0001)", "family": "metals on semiconductors and insulators", "design": {"substrate": "GaSe P6_3/mmc", "film": "Pd", "fit": 1}, "method": "One abrupt interface between two stoichiometric slabs in vacuum, at 0 K, with the film strained to the substrate. Indices are on the axes of each space group's standard setting. Each crystal was relaxed beforehand in r²SCAN+rVV10 in VASP. The learned potential PET-MAD ranked its faces and endings, and with D3 chose the arrangement, and but for magnetic metals and some other magnets set the film's thinning and inner displacements and each slab's far face, which DFT holds as they are. r²SCAN+rVV10 in our DFT code (PAW, 480 eV, dipole correction) relaxed up to 6 Å on each side of the interface, and the same atoms of each slab alone, for up to three pairs of endings. The values are those of the pair with the highest work of separation less the cost of its two cuts, which is the potential's less what the bare slabs gain in DFT. Band edges are those of the unstrained bulk crystals in HSE06, plus any spin–orbit shift from r²SCAN in VASP, lined up by the atoms' potentials in each slab's middle, and followed to the interface along any field there.", "check_against_measurements": {"summary": "The barriers were compared with published measurements on 249 pairs, whatever face was measured and with a pair's two barriers related by its measured gap, and were 0.45 eV off for electrons and 0.53 for holes (root mean square), with the largest misses on wide gaps. Their differences between two substrates under one metal beat predicting none, though for electrons only narrowly without the gaps of over 5 eV, but those between two metals on one substrate didn't: they were 0.44 eV off against 0.38, though 70% of those measured at 0.2 eV or more had the right sign. The works were compared with those of 62 pairs, mostly from liquid drops on ceramics or glass and then raised by 28% (the median by which the solid metals' calculated surface energies exceed their liquids' measured surface tensions), and were 0.76 J/m² too high on average, most of all on nitrides, SiC and diamond, and their differences were worse than predicting none (1.04 against 0.54 J/m²). The dipole is unchecked. Where two metals' barriers were calculated to differ by 0.65 eV or more, the measured difference was typically a third of that, so a ranking of metals is the calculation's, and may not hold in real contacts. The 25 electron barriers that were calculated at 0.6 eV or less, with 1.5 eV or more for holes, were 0.5 eV too low on average. About a fifth of the library was added after this comparison: most of its magnets, ordered alloys and semimetals, every crystal of over 24 atoms, and those with Pr, Nd or a noble gas. Eleven electron barriers with those metals, seven of them Cr's, were then 0.77 eV off, or 0.43 without Cr on BN, which was 2.2 eV too low. Three more were stopped unfinished.", "properties": {"electron barrier": {"bar": "missed, with an error in a change of substrate of 0.63 eV, against a bar of 0.40 and 1.31 for predicting no change", "least_change_taken_as_resolved": "0.65 eV"}, "hole barrier": {"bar": "missed, with an error in a change of substrate of 0.80 eV, against a bar of 0.40 and 1.71 for predicting no change", "least_change_taken_as_resolved": "0.8 eV"}}, "failed": {"a barrier's change between two metals on one substrate": "an error of 0.44 eV, against a bar of 0.40 and 0.38 for predicting no change", "work of separation": "an error in a change of 1.04 J/m², against a bar of 0.45 and 0.54 for predicting no change"}}, "known_limit": "Against measurements of liquid metals on crystals with a gap, this method's works of separation did worse than predicting no change. They are those of ideal, clean faces, and can be many times the measured ones, above all on diamond, SiC and nitrides.", "warnings": ["Nothing tests how far the two crystals would react in time, or whether this interface could be grown. Other faces, endings or oxygen contents can give very different values."], "substrate": {"formula": "GaSe", "space_group": "P6_3/mmc", "lattice_lengths_A": [3.757, 3.757, 16.024], "face": "(0001)", "cells_in_the_ending": 1, "outer_planes_before_relaxing": "Se, Ga at 1.2 Å", "on_the_relaxed_bare_face": "each element's outermost atom lies at a depth of 0.0 Å for Se and 1.2 Å for Ga", "hse06_gap_eV": 1.79, "r2scan_rvv10_gap_without_spin_orbit_coupling_eV": 1.41, "spin_orbit_coupling_included": true, "bare_ionisation_energy_eV": 5.44, "bare_electron_affinity_eV": 3.64}, "film": {"formula": "Pd", "space_group": "Fm-3m", "lattice_lengths_A": [3.897, 3.897, 3.897], "face": "(111)", "cells_in_the_ending": 1, "outer_planes_before_relaxing": "Pd, Pd at 2.3 Å", "note": "The lattice lengths are the unstrained crystal's, and the bare levels the strained film's.", "bare_work_function_eV": 5.33}, "fit": "13 cells of Pd(111) on 7 of GaSe(0001), with [4-1-3] along [5-4-10], in 85.6 Å² and 162 atoms; the film is strained by +0.1% and +0.1% in the plane and +0.1% along its normal", "values": {"electron_barrier_eV": 0.9, "hole_barrier_eV": 0.89, "work_of_separation_J_per_m2": 1.14, "shortest_distance_across_A": 2.44, "interface_dipole_eV": 0.78}, "standard_errors": {}, "definitions": {"electron_barrier_eV": "The substrate's conduction edge less the Fermi level.", "hole_barrier_eV": "The Fermi level less the substrate's valence edge.", "work_of_separation_J_per_m2": "The energy to part the interface into two relaxed slabs, with the film still strained.", "shortest_distance_across_A": "The shortest distance between an atom of the substrate and one of the film.", "interface_dipole_eV": "How far joining raises the film's levels against the substrate's, from where a common vacuum level puts them."}, "search": ["the learned potential PET-MAD, with D3's dispersion, relaxed 32 placings, and has a work of separation of 1.16 J/m² for this one", "GaSe ends, before relaxing and in one cell of its face, in Se, Ga at 1.2 Å"], "other_endings": [], "bonding": "shortest distance across 2.44 Å (Pd–Se, the film's atom first); contacts within 1.17 times their covalent radii and 0.7 Å of both atoms' shortest: Pd–Se 14.0 per nm² at 2.44–2.81 Å", "structure": {"cell_A": [[-1.879, 9.762, 0.0], [-7.515, -6.508, 0.0], [0.0, 0.0, 48.0]], "symbols": "Se Ga Ga Se Se Ga Ga Se Se Ga Ga Se Se Ga Ga Se Se Ga Ga Se Se Ga Ga Se Se Ga Ga Se Se Ga Ga Se Se Ga Ga Se Se Ga Ga Se Se Ga Ga Se Se Ga Ga Se Se Ga Ga Se Se Ga Ga Se Se Ga Ga Se Se Ga Ga Se Se Ga Ga Se Se Ga Ga Se Se Ga Ga Se Se Ga Ga Se Se Ga Ga Se Pd Pd Pd Pd Pd Pd Pd Pd Pd Pd Pd Pd Pd Pd Pd Pd Pd Pd Pd Pd Pd Pd Pd Pd Pd Pd Pd Pd Pd Pd Pd Pd Pd Pd Pd Pd Pd Pd Pd Pd Pd Pd Pd Pd Pd Pd Pd Pd Pd Pd Pd Pd Pd Pd Pd Pd Pd Pd Pd Pd Pd Pd Pd Pd Pd Pd Pd Pd Pd Pd Pd Pd Pd Pd Pd Pd Pd Pd", "substrate_atoms": 84, "positions_from_the_learned_potential_A": [[-5.64, -1.08, 6.83], [-3.76, -2.17, 8.0], [-3.76, -2.17, 10.44], [-5.64, -1.08, 11.6], [-3.76, -2.17, 14.86], [-5.64, -1.08, 16.02], [-5.64, -1.08, 18.45], [-3.76, -2.17, 19.61], [-5.64, -1.08, 22.87], [-3.76, -2.17, 24.04], [-3.8, -2.18, 26.5], [-5.62, -1.1, 27.78], [-7.52, 2.17, 6.83], [-5.64, 1.09, 8.0], [-5.64, 1.08, 10.44], [-7.52, 2.17, 11.6], [-5.64, 1.08, 14.86], [-7.52, 2.17, 16.02], [-7.52, 2.17, 18.45], [-5.64, 1.08, 19.61], [-7.52, 2.17, 22.87], [-5.63, 1.08, 24.04], [-5.6, 1.04, 26.51], [-7.52, 2.16, 27.6], [-3.76, 2.17, 6.83], [-1.88, 1.09, 8.0], [-1.88, 1.08, 10.44], [-3.76, 2.17, 11.6], [-1.88, 1.08, 14.86], [-3.76, 2.17, 16.02], [-3.76, 2.17, 18.45], [-1.88, 1.08, 19.61], [-3.76, 2.17, 22.87], [-1.89, 1.09, 24.01], [-1.9, 1.09, 26.43], [-3.74, 2.15, 27.7], [-5.64, 5.43, 6.83], [-3.76, 4.34, 8.0], [-3.76, 4.34, 10.44], [-5.64, 5.42, 11.6], [-3.76, 4.34, 14.86], [-5.64, 5.42, 16.02], [-5.64, 5.42, 18.45], [-3.76, 4.34, 19.61], [-5.64, 5.42, 22.87], [-3.76, 4.34, 24.05], [-3.73, 4.33, 26.51], [-5.63, 5.4, 27.69], [-7.52, -4.34, 6.83], [-7.52, 4.34, 8.0], [-7.51, 4.34, 10.44], [-7.52, -4.34, 11.6], [-7.52, 4.34, 14.86], [-7.52, -4.34, 16.02], [-7.52, -4.34, 18.45], [-7.52, 4.34, 19.61], [-7.52, -4.34, 22.87], [-7.51, 4.34, 24.01], [-7.46, 4.33, 26.43], [-7.49, -4.37, 27.55], [-1.88, 5.43, 6.83], [-7.52, -2.17, 8.0], [-7.51, -2.17, 10.44], [-1.88, 5.42, 11.6], [-7.52, -2.17, 14.86], [-1.88, 5.42, 16.02], [-1.88, 5.42, 18.45], [-7.52, -2.17, 19.61], [-1.88, 5.42, 22.87], [-7.52, -2.16, 24.04], [-7.49, -2.13, 26.5], [-1.86, 5.42, 27.74], [-1.88, -1.08, 6.83], [-1.88, 7.6, 8.0], [-1.88, 7.59, 10.44], [-1.88, -1.08, 11.6], [-1.88, 7.59, 14.86], [-1.88, -1.08, 16.02], [-1.88, -1.08, 18.45], [-1.88, 7.59, 19.61], [-1.88, -1.08, 22.87], [-1.88, 7.59, 24.02], [-1.87, 7.55, 26.46], [-1.87, -1.08, 27.59], [-6.83, 1.58, 41.17], [-6.68, 3.16, 38.91], [-6.54, 4.74, 36.68], [-6.83, 1.58, 34.46], [-6.68, 3.17, 32.21], [-8.12, 2.49, 29.94], [-5.67, -0.93, 41.17], [-5.52, 0.66, 38.91], [-5.38, 2.24, 36.68], [-5.67, -0.93, 34.46], [-5.53, 0.66, 32.25], [-6.97, -0.01, 29.99], [-4.08, 1.33, 41.17], [-3.93, 2.91, 38.91], [-3.79, 4.49, 36.68], [-4.08, 1.32, 34.46], [-3.94, 2.9, 32.26], [-5.38, 2.25, 29.98], [-4.51, -3.43, 41.17], [-4.37, -1.85, 38.91], [-4.23, -0.26, 36.68], [-4.52, -3.43, 34.46], [-4.37, -1.85, 32.24], [-5.82, -2.51, 29.97], [-2.92, -1.18, 41.17], [-2.78, 0.4, 38.91], [-2.64, 1.99, 36.68], [-2.92, -1.18, 34.46], [-2.78, 0.4, 32.21], [-4.23, -0.27, 29.99], [-1.33, 1.08, 41.17], [-1.19, 2.66, 38.91], [-1.05, 4.24, 36.68], [-1.33, 1.07, 34.44], [-1.2, 2.65, 32.2], [-2.65, 1.99, 29.96], [-5.24, 3.83, 41.17], [-5.09, 5.41, 38.91], [-4.95, 7.0, 36.68], [-5.24, 3.83, 34.47], [-5.1, 5.42, 32.26], [-6.53, 4.76, 29.96], [-3.65, 6.08, 41.17], [-3.5, 7.66, 38.91], [-1.48, -0.51, 36.68], [-3.65, 6.08, 34.47], [-3.5, 7.66, 32.22], [-4.94, 6.98, 29.99], [-2.06, 8.33, 41.17], [-0.03, 0.15, 38.91], [-7.41, -4.77, 36.68], [-2.06, 8.34, 34.44], [-0.04, 0.15, 32.16], [-1.49, -0.53, 29.94], [-7.98, 4.08, 41.17], [-5.96, -4.1, 38.91], [-5.82, -2.52, 36.68], [-7.99, 4.08, 34.44], [-5.97, -4.1, 32.2], [-7.42, -4.76, 29.93], [-2.49, 3.58, 41.17], [-2.34, 5.16, 38.91], [-2.2, 6.75, 36.68], [-2.49, 3.57, 34.46], [-2.34, 5.16, 32.26], [-3.8, 4.49, 30.06], [-8.42, -0.68, 41.17], [-8.27, 0.91, 38.91], [-8.13, 2.49, 36.68], [-8.42, -0.68, 34.46], [-8.27, 0.91, 32.22], [-2.21, 6.73, 29.96], [-7.26, -3.18, 41.17], [-7.11, -1.6, 38.91], [-6.97, -0.01, 36.68], [-7.27, -3.19, 34.45], [-7.12, -1.6, 32.24], [-1.07, 4.24, 29.97]], "relaxed_positions_A": [[-5.64, -1.08, 6.83], [-3.76, -2.17, 8.0], [-3.76, -2.17, 10.44], [-5.64, -1.08, 11.6], [-3.76, -2.17, 14.86], [-5.64, -1.08, 16.02], [-5.64, -1.08, 18.45], [-3.76, -2.17, 19.61], [-5.64, -1.08, 22.87], [-3.77, -2.17, 24.04], [-3.81, -2.15, 26.49], [-5.62, -1.07, 27.83], [-7.52, 2.17, 6.83], [-5.64, 1.09, 8.0], [-5.64, 1.08, 10.44], [-7.52, 2.17, 11.6], [-5.64, 1.08, 14.86], [-7.52, 2.17, 16.02], [-7.52, 2.17, 18.45], [-5.64, 1.08, 19.61], [-7.52, 2.17, 22.87], [-5.63, 1.08, 24.03], [-5.59, 1.04, 26.48], [-7.51, 2.18, 27.61], [-3.76, 2.17, 6.83], [-1.88, 1.09, 8.0], [-1.88, 1.08, 10.44], [-3.76, 2.17, 11.6], [-1.88, 1.08, 14.86], [-3.76, 2.17, 16.02], [-3.76, 2.17, 18.45], [-1.88, 1.08, 19.61], [-3.76, 2.17, 22.87], [-1.88, 1.09, 24.01], [-1.9, 1.11, 26.44], [-3.75, 2.18, 27.72], [-5.64, 5.43, 6.83], [-3.76, 4.34, 8.0], [-3.76, 4.34, 10.44], [-5.64, 5.42, 11.6], [-3.76, 4.34, 14.86], [-5.64, 5.42, 16.02], [-5.64, 5.42, 18.45], [-3.76, 4.34, 19.61], [-5.64, 5.42, 22.87], [-3.76, 4.34, 24.05], [-3.73, 4.35, 26.51], [-5.62, 5.44, 27.72], [-7.52, -4.34, 6.83], [-7.52, 4.34, 8.0], [-7.51, 4.34, 10.44], [-7.52, -4.34, 11.6], [-7.52, 4.34, 14.86], [-7.52, -4.34, 16.02], [-7.52, -4.34, 18.45], [-7.52, 4.34, 19.61], [-7.52, -4.34, 22.87], [-7.51, 4.34, 24.01], [-7.46, 4.35, 26.44], [-7.49, -4.34, 27.57], [-1.88, 5.43, 6.83], [-7.52, -2.17, 8.0], [-7.51, -2.17, 10.44], [-1.88, 5.42, 11.6], [-7.52, -2.17, 14.86], [-1.88, 5.42, 16.02], [-1.88, 5.42, 18.45], [-7.52, -2.17, 19.61], [-1.88, 5.42, 22.87], [-7.51, -2.16, 24.04], [-7.47, -2.1, 26.49], [-1.86, 5.43, 27.74], [-1.88, -1.08, 6.83], [-1.88, 7.6, 8.0], [-1.88, 7.59, 10.44], [-1.88, -1.08, 11.6], [-1.88, 7.59, 14.86], [-1.88, -1.08, 16.02], [-1.88, -1.08, 18.45], [-1.88, 7.59, 19.61], [-1.88, -1.08, 22.87], [-1.88, 7.59, 24.02], [-1.87, 7.56, 26.45], [-1.87, -1.07, 27.6], [-6.85, 1.62, 41.21], [-6.71, 3.2, 38.95], [-6.57, 4.79, 36.73], [-6.83, 1.59, 34.49], [-6.68, 3.14, 32.24], [-8.1, 2.46, 29.97], [-5.7, -0.88, 41.21], [-5.55, 0.7, 38.95], [-5.41, 2.29, 36.73], [-5.68, -0.92, 34.5], [-5.53, 0.63, 32.26], [-6.96, -0.04, 29.98], [-4.11, 1.37, 41.21], [-3.96, 2.95, 38.95], [-3.82, 4.54, 36.73], [-4.08, 1.32, 34.5], [-3.94, 2.88, 32.28], [-5.35, 2.22, 29.97], [-4.54, -3.39, 41.21], [-4.39, -1.8, 38.95], [-4.25, -0.22, 36.73], [-4.54, -3.43, 34.5], [-4.37, -1.87, 32.27], [-5.81, -2.54, 29.98], [-2.95, -1.13, 41.21], [-2.8, 0.45, 38.95], [-2.66, 2.04, 36.73], [-2.93, -1.18, 34.49], [-2.79, 0.37, 32.24], [-4.21, -0.3, 29.98], [-1.36, 1.12, 41.21], [-1.21, 2.7, 38.95], [-1.07, 4.29, 36.73], [-1.34, 1.08, 34.47], [-1.2, 2.63, 32.23], [-2.63, 1.96, 29.98], [-5.26, 3.87, 41.21], [-5.12, 5.46, 38.95], [-4.98, 7.04, 36.73], [-5.25, 3.83, 34.5], [-5.1, 5.39, 32.29], [-6.52, 4.72, 29.98], [-3.67, 6.13, 41.21], [-3.53, 7.71, 38.95], [-1.51, -0.47, 36.73], [-3.66, 6.09, 34.51], [-3.5, 7.63, 32.25], [-4.93, 6.95, 29.99], [-2.08, 8.38, 41.21], [-0.06, 0.2, 38.95], [-7.43, -4.72, 36.73], [-2.06, 8.35, 34.47], [-0.04, 0.13, 32.2], [-1.47, -0.57, 29.97], [-8.01, 4.12, 41.21], [-5.98, -4.06, 38.95], [-5.84, -2.47, 36.73], [-8.0, 4.08, 34.47], [-5.96, -4.12, 32.23], [-7.4, -4.79, 29.97], [-2.52, 3.62, 41.21], [-2.37, 5.2, 38.95], [-2.23, 6.79, 36.73], [-2.49, 3.58, 34.5], [-2.34, 5.14, 32.29], [-3.78, 4.46, 30.06], [-8.44, -0.63, 41.21], [-8.3, 0.95, 38.95], [-8.15, 2.54, 36.73], [-8.42, -0.66, 34.5], [-8.27, 0.89, 32.24], [-2.19, 6.7, 29.98], [-7.29, -3.14, 41.21], [-7.14, -1.55, 38.95], [-7.0, 0.03, 36.73], [-7.28, -3.18, 34.48], [-7.12, -1.62, 32.26], [-1.06, 4.22, 29.97]], "largest_force_eV_per_A": 0.022}, "run_times": ["structure search with the learned potential PET-MAD and D3 (162 atoms): 179 s on 16 vCPUs (Intel Xeon).", "r²SCAN+rVV10 potentials and edges of a bulk crystal in our DFT code (8 atoms): 7 s on 16 vCPUs (Intel Xeon).", "HSE06 band edges of a bulk crystal in our DFT code (8 atoms): 7 s on 16 vCPUs (AMD EPYC).", "r²SCAN+rVV10 relaxation of a slab in our DFT code, 3 runs (78 to 162 atoms): 40 to 537 s each on 16 vCPUs (AMD EPYC).", "r²SCAN+rVV10 single point of a slab in our DFT code (162 atoms): 261 s on 60 vCPUs (AMD EPYC).", "r²SCAN+rVV10 single point of a slab in our DFT code, 2 runs (78 to 84 atoms): 62 to 186 s each on 16 vCPUs (AMD EPYC)."]}